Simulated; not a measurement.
{"material": "Fd-3m ZrMo₂(110) on Fm-3m Cs₂SnCl₆(110)", "family": "metals on semiconductors and insulators", "design": {"substrate": "Cs2SnCl6", "film": "ZrMo2", "fit": 1}, "method": "One abrupt interface between two stoichiometric slabs in vacuum, at 0 K, with the film strained to the substrate. Indices are on the axes of each space group's standard setting. Each crystal was relaxed beforehand in r²SCAN+rVV10 in VASP. The learned potential PET-MAD ranked its faces and endings, and with D3 chose the arrangement, and but for magnetic metals and some other magnets set the film's thinning and inner displacements and each slab's far face, which DFT holds as they are. r²SCAN+rVV10 in our DFT code (PAW, 480 eV, dipole correction) relaxed up to 6 Å on each side of the interface, and the same atoms of each slab alone, for up to three pairs of endings. The values are those of the pair with the highest work of separation less the cost of its two cuts, which is the potential's less what the bare slabs gain in DFT. Band edges are those of the unstrained bulk crystals in HSE06, plus any spin–orbit shift from r²SCAN in VASP, lined up by the atoms' potentials in each slab's middle, and followed to the interface along any field there.", "check_against_measurements": {"summary": "The barriers were compared with published measurements on 249 pairs, whatever face was measured and with a pair's two barriers related by its measured gap, and were 0.45 eV off for electrons and 0.53 for holes (root mean square), with the largest misses on wide gaps. Their differences between two substrates under one metal beat predicting none, though for electrons only narrowly without the gaps of over 5 eV, but those between two metals on one substrate didn't: they were 0.44 eV off against 0.38, though 70% of those measured at 0.2 eV or more had the right sign. The works were compared with those of 62 pairs, mostly from liquid drops on ceramics or glass and then raised by 28% (the median by which the solid metals' calculated surface energies exceed their liquids' measured surface tensions), and were 0.76 J/m² too high on average, most of all on nitrides, SiC and diamond, and their differences were worse than predicting none (1.04 against 0.54 J/m²). The dipole is unchecked. Where two metals' barriers were calculated to differ by 0.65 eV or more, the measured difference was typically a third of that, so a ranking of metals is the calculation's, and may not hold in real contacts. The 25 electron barriers that were calculated at 0.6 eV or less, with 1.5 eV or more for holes, were 0.5 eV too low on average. About a fifth of the library was added after this comparison: most of its magnets, ordered alloys and semimetals, every crystal of over 24 atoms, and those with Pr, Nd or a noble gas. Eleven electron barriers with those metals, seven of them Cr's, were then 0.77 eV off, or 0.43 without Cr on BN, which was 2.2 eV too low. Three more were stopped unfinished.", "properties": {"electron barrier": {"bar": "missed, with an error in a change of substrate of 0.63 eV, against a bar of 0.40 and 1.31 for predicting no change", "least_change_taken_as_resolved": "0.65 eV"}, "hole barrier": {"bar": "missed, with an error in a change of substrate of 0.80 eV, against a bar of 0.40 and 1.71 for predicting no change", "least_change_taken_as_resolved": "0.8 eV"}}, "failed": {"a barrier's change between two metals on one substrate": "an error of 0.44 eV, against a bar of 0.40 and 0.38 for predicting no change", "work of separation": "an error in a change of 1.04 J/m², against a bar of 0.45 and 0.54 for predicting no change"}}, "known_limit": "Against measurements of liquid metals on crystals with a gap, this method's works of separation did worse than predicting no change. They are those of ideal, clean faces, and can be many times the measured ones, above all on diamond, SiC and nitrides. Our DFT code often warns that a k-mesh, which is shifted off Γ, lacks the crystal's symmetry. For 107 bulk crystals with that warning, the HSE06 gaps were within 0.1 eV of VASP's. Its effect on the slabs is untested.", "warnings": ["Nothing tests how far the two crystals would react in time, or whether this interface could be grown. Other faces, endings or oxygen contents can give very different values."], "caution": "Some of these results are doubtful; see the notes after them.", "substrate": {"formula": "Cs2SnCl6", "space_group": "Fm-3m", "lattice_lengths_A": [10.288, 10.288, 10.288], "face": "(110)", "cells_in_the_ending": 1, "outer_planes_before_relaxing": "Cl₂, Cs₂SnCl₂ at 1.7 Å (the cut goes through a plane of Cl₄, and leaves it partly filled, with Cl₂)", "on_the_relaxed_bare_face": "each element's outermost atom lies at a depth of 0.0 Å for Cl, 1.7 Å for Sn and 1.8 Å for Cs", "hse06_gap_eV": 3.92, "r2scan_rvv10_gap_without_spin_orbit_coupling_eV": 3.06, "spin_orbit_coupling_included": true, "bare_ionisation_energy_eV": 8.21, "bare_electron_affinity_eV": 4.29}, "film": {"formula": "ZrMo2", "space_group": "Fd-3m", "lattice_lengths_A": [7.587, 7.587, 7.587], "face": "(110)", "cells_in_the_ending": 1, "outer_planes_before_relaxing": "Zr₂Mo₂, Mo₂ at 1.3 Å, Zr₂Mo₂ at 2.7 Å", "on_the_relaxed_bare_face": "each element's outermost atom lies at a depth of 0.0 Å for Mo and 0.1 Å for Zr", "note": "The lattice lengths are the unstrained crystal's, and the bare levels the strained film's.", "bare_work_function_eV": 4.17}, "fit": "2 cells of ZrMo₂(110) on 1 of Cs₂SnCl₆(110), with [001] along [1-10], in 74.8 Å² and 105 atoms; the film is strained by −4.1% and −4.1% in the plane and +3.9% along its normal", "values": {"electron_barrier_eV": 0.28, "hole_barrier_eV": 3.64, "work_of_separation_J_per_m2": 1.78, "shortest_distance_across_A": 2.44, "interface_dipole_eV": -0.4}, "standard_errors": {"electron_barrier_eV": 0.2, "hole_barrier_eV": 0.2, "interface_dipole_eV": 0.2}, "definitions": {"electron_barrier_eV": "The substrate's conduction edge less the Fermi level.", "hole_barrier_eV": "The Fermi level less the substrate's valence edge.", "work_of_separation_J_per_m2": "The energy to part the interface into two relaxed slabs, with the film still strained.", "shortest_distance_across_A": "The shortest distance between an atom of the substrate and one of the film.", "interface_dipole_eV": "How far joining raises the film's levels against the substrate's, from where a common vacuum level puts them.", "standard_errors": "Rough allowances for tied endings, a field in a slab, charge in r²SCAN's bands or a semimetal's gap on the k-mesh. They aren't statistical, and leave out the method's own error."}, "search": ["the learned potential PET-MAD, with D3's dispersion, relaxed 30 placings of 3 pairs of endings, and has a work of separation of 1.90 J/m² for this one", "Cs₂SnCl₆ ends, before relaxing and in one cell of its face, in Cl₂, Cs₂SnCl₂ at 1.7 Å (the cut goes through a plane of Cl₄, and leaves it partly filled, with Cl₂)", "ZrMo₂ ends, before relaxing and in one cell of its face, in Zr₂Mo₂, Mo₂ at 1.3 Å, Zr₂Mo₂ at 2.7 Å"], "other_endings": ["in the same DFT with ZrMo₂ ending in Mo, Zr₂Mo₂ at 1.3 Å, Mo₂ at 2.7 Å (the cut goes through a plane of Mo₂, and leaves it partly filled, with Mo), which ranks 0.49 J/m² behind: electron barrier 0.08 eV, hole barrier 3.84 eV, dipole −0.29 eV and work of separation 1.33 J/m², with a bare work function of 4.08 eV for ZrMo₂ and Mo–Cl nearest across (its joined cell's furthest atom, of Cl, moved 2.00 Å; less sure, for charge in r²SCAN's own bands, a rearranged joined cell and the start of a reaction or of mixing)", "in the same DFT with ZrMo₂ ending in Mo₂, Zr₂Mo₂ at 1.3 Å, Mo₂ at 2.7 Å, which ranks 0.63 J/m² behind: electron barrier 0.14 eV, hole barrier 3.78 eV, dipole −0.73 eV and work of separation 1.22 J/m², with a bare work function of 3.70 eV for ZrMo₂ and Mo–Cl nearest across (its joined cell's furthest atom, of Cl, moved 2.33 Å; less sure, for charge in r²SCAN's own bands, a rearranged joined cell and the start of a reaction or of mixing)"], "bonding": "shortest distance across 2.44 Å (Mo–Cl, the film's atom first); contacts within 1.17 times their covalent radii and 0.7 Å of both atoms' shortest: Mo–Cl 5.3 per nm² at 2.44–2.59 Å, Zr–Cl 8.0 per nm² at 2.51–2.83 Å, Zr–Sn 1.3 per nm² at 2.86 Å, Mo–Cs 1.3 per nm² at 3.92 Å", "structure": {"cell_A": [[7.274, 0.0, 0.0], [0.0, 10.288, 0.0], [0.0, 0.0, 46.08]], "symbols": "Cl Cl Cs Cs Sn Cl Cl Cl Cl Cl Cl Cs Cs Sn Cl Cl Cl Cl Cl Cl Cs Cs Sn Cl Cl Cl Cl Cl Cl Cs Cs Sn Cl Cl Cl Cl Cl Cl Cs Cs Sn Cl Cl Cl Cl Mo Mo Zr Zr Mo Mo Mo Mo Zr Zr Mo Mo Mo Mo Zr Zr Mo Mo Mo Mo Zr Zr Mo Mo Mo Mo Zr Zr Mo Mo Mo Mo Zr Zr Mo Mo Mo Mo Zr Zr Mo Mo Mo Mo Zr Zr Mo Mo Mo Mo Zr Zr Mo Mo Mo Mo Zr Zr Mo Mo", "substrate_atoms": 45, "positions_from_the_learned_potential_A": [[5.51, 0.0, 6.79], [1.76, 10.28, 6.79], [3.64, 2.47, 8.55], [3.64, 7.82, 8.54], [7.27, 10.29, 8.45], [7.27, 7.83, 8.51], [0.0, 2.45, 8.51], [1.71, 10.28, 10.24], [5.56, 10.28, 10.24], [1.92, 5.15, 10.39], [5.35, 5.14, 10.39], [0.0, 7.73, 12.14], [0.0, 2.56, 12.14], [3.64, 5.15, 12.15], [3.63, 2.69, 12.15], [3.64, 7.6, 12.15], [5.37, 5.14, 13.88], [1.9, 5.14, 13.88], [5.54, 0.0, 14.05], [1.73, 0.0, 14.05], [3.64, 2.57, 15.79], [3.64, 7.72, 15.79], [0.0, 0.0, 15.79], [0.0, 7.84, 15.79], [0.0, 2.45, 15.79], [1.73, 0.0, 17.52], [5.54, 0.0, 17.52], [1.9, 5.14, 17.69], [5.37, 5.14, 17.69], [7.23, 7.75, 19.5], [0.04, 2.55, 19.24], [3.64, 5.08, 19.4], [3.67, 2.58, 19.27], [3.58, 7.53, 19.68], [5.43, 5.0, 21.18], [1.9, 4.82, 21.21], [5.77, 9.33, 22.6], [1.73, 10.05, 22.53], [4.08, 2.15, 22.5], [3.43, 7.03, 23.3], [0.28, 9.45, 24.53], [6.54, 6.34, 24.93], [2.16, 3.21, 25.14], [3.71, 0.13, 25.19], [6.48, 1.88, 24.9], [4.74, 8.03, 39.29], [1.0, 5.46, 39.29], [0.13, 8.04, 38.06], [5.61, 5.47, 38.06], [2.86, 6.75, 38.12], [2.87, 9.32, 38.12], [1.04, 5.47, 36.69], [4.7, 8.04, 36.69], [3.78, 5.47, 35.34], [1.96, 8.04, 35.34], [6.5, 9.32, 35.32], [6.51, 6.75, 35.32], [4.68, 8.04, 33.95], [1.05, 5.47, 33.94], [0.14, 8.04, 32.55], [5.59, 5.47, 32.55], [2.87, 6.75, 32.55], [2.87, 9.32, 32.55], [1.04, 5.46, 31.19], [4.7, 8.05, 31.17], [3.79, 5.48, 29.85], [1.95, 8.04, 29.82], [6.51, 9.33, 29.73], [6.51, 6.75, 29.79], [4.69, 8.02, 28.38], [1.06, 5.48, 28.43], [0.15, 7.96, 27.0], [5.55, 5.47, 27.12], [2.86, 6.77, 27.16], [2.81, 9.2, 27.11], [4.74, 2.89, 39.29], [1.0, 0.32, 39.29], [0.13, 2.9, 38.06], [5.61, 0.33, 38.06], [2.86, 1.6, 38.12], [2.87, 4.18, 38.12], [1.04, 0.32, 36.69], [4.7, 2.89, 36.69], [3.78, 0.32, 35.34], [1.96, 2.9, 35.34], [6.5, 4.18, 35.32], [6.51, 1.61, 35.32], [4.68, 2.9, 33.95], [1.05, 0.32, 33.94], [0.14, 2.89, 32.55], [5.59, 0.32, 32.55], [2.87, 1.61, 32.55], [2.87, 4.18, 32.55], [1.04, 0.33, 31.14], [4.69, 2.88, 31.16], [3.75, 0.31, 29.74], [1.98, 2.9, 29.77], [6.49, 4.16, 29.77], [6.51, 1.6, 29.74], [4.66, 2.88, 28.36], [1.09, 0.32, 28.32], [0.2, 2.88, 27.07], [5.62, 0.34, 27.01], [2.89, 1.63, 27.05], [2.88, 4.34, 27.17]], "relaxed_positions_A": [[5.51, 0.0, 6.79], [1.76, 10.28, 6.79], [3.64, 2.47, 8.55], [3.64, 7.82, 8.54], [7.27, 10.29, 8.45], [7.27, 7.83, 8.51], [0.0, 2.45, 8.51], [1.71, 10.28, 10.24], [5.56, 10.28, 10.24], [1.92, 5.15, 10.39], [5.35, 5.14, 10.39], [0.0, 7.73, 12.14], [0.0, 2.56, 12.14], [3.64, 5.15, 12.15], [3.63, 2.69, 12.15], [3.64, 7.6, 12.15], [5.37, 5.14, 13.88], [1.9, 5.14, 13.88], [5.54, 0.0, 14.05], [1.73, 0.0, 14.05], [3.64, 2.57, 15.79], [3.64, 7.72, 15.79], [0.0, 0.0, 15.79], [0.0, 7.84, 15.79], [0.0, 2.45, 15.79], [1.73, 0.0, 17.52], [5.54, 0.0, 17.52], [1.9, 5.14, 17.69], [5.37, 5.14, 17.69], [7.23, 7.67, 19.5], [0.06, 2.6, 19.29], [3.64, 5.08, 19.47], [3.68, 2.54, 19.26], [3.57, 7.59, 19.66], [5.48, 5.03, 21.23], [1.88, 4.81, 21.29], [5.93, 9.15, 22.54], [1.54, 10.58, 22.79], [4.23, 2.13, 22.48], [3.44, 7.13, 23.25], [0.3, 9.47, 24.61], [6.53, 6.26, 24.9], [2.1, 3.17, 25.08], [3.81, 0.06, 25.13], [6.37, 1.99, 24.94], [4.74, 8.02, 39.34], [1.0, 5.45, 39.35], [0.13, 8.03, 38.12], [5.61, 5.46, 38.11], [2.86, 6.74, 38.17], [2.87, 9.31, 38.17], [1.04, 5.46, 36.75], [4.7, 8.03, 36.75], [3.78, 5.46, 35.39], [1.96, 8.03, 35.39], [6.5, 9.31, 35.37], [6.51, 6.74, 35.37], [4.68, 8.03, 34.0], [1.05, 5.46, 34.0], [0.14, 8.03, 32.61], [5.59, 5.46, 32.61], [2.87, 6.74, 32.61], [2.87, 9.31, 32.6], [1.04, 5.46, 31.22], [4.7, 8.03, 31.21], [3.78, 5.47, 29.82], [1.96, 8.02, 29.78], [6.51, 9.33, 29.74], [6.49, 6.75, 29.82], [4.69, 8.04, 28.38], [1.02, 5.44, 28.45], [0.09, 7.94, 27.02], [5.56, 5.47, 27.09], [2.85, 6.72, 27.1], [2.76, 9.17, 26.99], [4.74, 2.88, 39.34], [1.0, 0.31, 39.35], [0.13, 2.89, 38.12], [5.61, 0.32, 38.11], [2.86, 1.59, 38.17], [2.87, 4.17, 38.17], [1.04, 0.31, 36.75], [4.7, 2.89, 36.75], [3.78, 0.31, 35.39], [1.96, 2.89, 35.39], [6.5, 4.17, 35.37], [6.51, 1.6, 35.37], [4.68, 2.89, 34.0], [1.05, 0.31, 34.0], [0.14, 2.88, 32.61], [5.59, 0.31, 32.61], [2.87, 1.6, 32.61], [2.87, 4.17, 32.6], [1.04, 0.31, 31.17], [4.69, 2.89, 31.2], [3.76, 0.3, 29.75], [1.98, 2.89, 29.77], [6.49, 4.15, 29.78], [6.52, 1.59, 29.75], [4.64, 2.87, 28.37], [1.1, 0.3, 28.3], [0.23, 2.9, 27.06], [5.59, 0.34, 27.0], [2.88, 1.61, 26.99], [2.95, 4.33, 27.07]], "largest_force_eV_per_A": 0.068}, "notes_on_the_results": {"warnings": ["Cs₂SnCl₆'s bare levels, and so the dipole, are those of its partly filled plane, and may be far from a real surface's. So may the line-up, where the crystals hardly bond.", "The Fermi level has reached r²SCAN's own conduction band, whose carriers hold it back, so the barriers are less sure. The edges are read just behind the relaxed atoms.", "The joined cell has rearranged, moving an atom of Cl in Cs₂SnCl₆ by 3.0 Å, and another search could end elsewhere.", "The crystals have begun to react or mix, and the values include that. These atoms have lost at least half of their shortest bonds to their own crystal, and are bonded to the other: 1 Sn of Cs₂SnCl₆ (from Cl to Zr), 1 Cl of Cs₂SnCl₆ (from Sn to Zr) and 2 Cl of Cs₂SnCl₆ (from Sn to Mo)."]}, "run_times": ["structure search with the learned potential PET-MAD and D3 (105 atoms): 275 s on 16 vCPUs (AMD EPYC).", "r²SCAN+rVV10 potentials and edges of a bulk crystal in our DFT code (9 atoms): 6 s on 16 vCPUs (AMD EPYC).", "HSE06 band edges of a bulk crystal in our DFT code (9 atoms): 10 s on 16 vCPUs (AMD EPYC).", "r²SCAN+rVV10 relaxation of a slab in our DFT code, 7 runs (45 to 105 atoms): 29 to 866 s each on 16 vCPUs (AMD EPYC, Intel Xeon).", "r²SCAN+rVV10 single point of a slab in our DFT code, 3 runs (105 atoms): 160 to 208 s each on 60 vCPUs (AMD EPYC, Intel Xeon).", "r²SCAN+rVV10 single point of a slab in our DFT code, 4 runs (45 to 60 atoms): 57 to 150 s each on 16 vCPUs (AMD EPYC, Intel Xeon)."]}